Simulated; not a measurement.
{"title": "Diffusion of Ti through hexagonal NbN, as an interstitial", "series": ["Guests in hexagonal NbN, between the sites", "Ti in conducting nitrides, between the sites"], "method": "Plane-wave PAW DFT in our DFT code, in a neutral periodic cell of the ideal crystal, of fixed size, at 0 K, with no zero-point energy or spin–orbit coupling. The learned potential PET-OMat-S 1.0 proposed starting structures, and gives none of the values. r²SCAN relaxed them with quicker settings: a 2×2×2 k-mesh, a smearing of 0.2 eV, coarser grids, larger cores for a host's late metals, and plane waves that fade out around 390 eV. r²SCAN's energies are single points at those structures, on a 6×6×6 mesh (interpolated from a coarser one) with that cutoff at 510 eV and a search for lower electronic and magnetic states, and are extrapolated from a smearing of 0.1 eV to none. PBEsol, RPBE and optB86b-vdW gave single points on the coarse mesh, with spin only where r²SCAN has moments and with those structures stretched to each one's own lattice, and take r²SCAN's correction for the mesh. ", "search": "The potential found 17 forms and tried 90 paths between them. r²SCAN then made 24 relaxations, screened the saddles that could matter by single points, and made 15 climbing-image elastic bands, from bent starts. No saddle's vibrations were calculated. The search lets the guest push out a host atom that stays near, but adds no other defect to the ideal crystal. This is diffusion through the perfect lattice, while in a real film grain boundaries are often much faster.", "definitions": "The migration barrier is the highest saddle of the lowest path found on which the guest can travel without end, over the defect's lowest form. The highest saddle over the guest's own element is the solution energy plus the barrier. The guest comes from hexagonal close-packed Ti. A relaxation volume is by how much the defect would swell the crystal at a fixed shape (which the bulk modulus also assumes), and directions are on the conventional cell's three axes.", "known_errors": "Interstitials' barriers in compounds haven't been checked against measurements. In tests, a final mesh 1.6 times as dense moved 9 barriers by 0.01 eV on average (0.4% of their size, and 0.03 eV at most), and 21 vacancies' formation energies by 0.03 eV on average (1.4% of their size, and 0.13 eV at most). Cells of twice the size moved 14 barriers by 0.09 eV on average (3.0% of their size, and 0.39 eV at most), and 12 vacancies' formation energies by 0.07 eV on average (2.3% of their size, and 0.29 eV at most). VASP in our DFT code's place moved 7 barriers by 0.01 eV on average (0.3% of their size, and 0.02 eV at most), and 4 vacancies' formation energies by 0.01 eV on average (0.3% of their size, and 0.02 eV at most). The search can miss a lower path or form. Of 53 routes that a test searched again, twice as hard and with other potentials, 4 ended with a saddle or a resting form over 0.1 eV lower, and 2 with one that much higher, by up to 23% of the barrier. ", "doubts": ["Some of these results are doubtful; see the notes after them."], "host": {"name": "hexagonal NbN", "structure": "WC type", "space_group": "P-6m2 (187)", "r²SCAN lattice constants, Å": [2.953, 2.953, 2.876], "r²SCAN bulk modulus, GPa": 332, "supercell": "128 sites, at least 11.5 Å from their images", "formation energy, eV per atom": {"r²SCAN": -1.33, "PBEsol": -1.33, "RPBE": -0.95, "optB86b-vdW": -1.34}, "r²SCAN mean Bader charges, e": {"Nb": 1.59, "N": -1.59}, "r²SCAN chemical potentials, in eV from the pure elements'": {"Nb-rich": {"Nb": 0.0, "N": -2.66}, "N-rich": {"Nb": -2.66, "N": 0.0}}}, "values": {"migration barrier, eV": {"r²SCAN": 1.55, "PBEsol": 1.43, "RPBE": 1.64, "optB86b-vdW": 1.39}, "solution energy, eV": {"r²SCAN": 9.63, "PBEsol": 9.51, "RPBE": 8.99, "optB86b-vdW": 9.4}, "highest saddle over the guest's own element, eV": {"r²SCAN": 11.17, "PBEsol": 10.94, "RPBE": 10.63, "optB86b-vdW": 10.79}, "directions": "That barrier is for travel along [0 0 1] or any equivalent.", "migration barrier in all three dimensions (an upper bound), eV": {"r²SCAN": 1.7, "PBEsol": 1.78, "RPBE": 1.93, "optB86b-vdW": 1.7}, "agreement": "r²SCAN, PBEsol, RPBE and optB86b-vdW put the migration barrier from 1.39 to 1.64 eV, a spread of 16% of r²SCAN's value."}, "rates": {"about": "Each is log₁₀ of a rate in s⁻¹, as ν exp(−E/kT) with that functional's energy. ν is 4.1 THz, the frequency in a sine-shaped well of the limiting hop's r²SCAN height, length and mass. That leaves out the entropy and the number of equivalent hops, which can add two or more decades, and an error of 0.1 eV is 0.75 decades at 400 °C.", "one interstitial's passages over the highest saddle": {"100 °C": {"r²SCAN": -8.3, "PBEsol": -6.7, "RPBE": -9.6, "optB86b-vdW": -6.1}, "400 °C": {"r²SCAN": 1.0, "PBEsol": 1.9, "RPBE": 0.3, "optB86b-vdW": 2.2}, "800 °C": {"r²SCAN": 5.3, "PBEsol": 5.9, "RPBE": 4.9, "optB86b-vdW": 6.1}}}, "the lowest form, in r²SCAN": {"form": "The guest lies off the sites, 0.89 Å from the nearest. Empty or shared sites: Nb (0.9 Å from the guest), Nb (3.7 Å from the guest). An atom of Nb (2.3 Å from the guest) lies off the sites, 2.01 Å from an atom of N. An atom of Nb (4.7 Å from the guest) lies off the sites, 1.94 Å from an atom of N.", "guest's nearest atoms' distances, Å": {"N": [1.91, 2.04, 2.04], "Nb": [2.24, 2.31]}, "guest's Bader charge, e": 1.22, "guest's Bader volume, Å³": 9.0, "guest's moment, μB": 0.0, "relaxation volume, Å³": 26.0, "atoms around the guest (x y z from it, Å)": "N 0.00 1.84 0.52; N 1.53 -1.16 0.68; N -1.53 -1.16 0.68; Nb 0.00 -0.43 2.20; Nb 0.00 -0.19 -2.30; N 0.00 1.85 -2.29; Nb -1.48 2.42 -0.86; Nb 1.48 2.42 -0.86; Nb -2.95 -0.23 -0.85; Nb 2.95 -0.23 -0.85; N 1.73 -1.22 -2.30; N -1.73 -1.22 -2.30; Nb 1.49 -2.77 -0.85; Nb -1.49 -2.77 -0.85; N -2.94 1.49 0.58; N 2.94 1.49 0.58; Nb -1.46 2.33 2.01; Nb 1.46 2.33 2.01"}, "the highest saddle, in r²SCAN": {"on a hop in which": "the guest moves 2.58 Å", "guest's nearest atoms' distances, Å": {"N": [1.89, 1.94], "Nb": [2.08, 2.14]}, "guest's Bader charge, e": 0.99, "guest's Bader volume, Å³": 8.7, "guest's moment, μB": 0.13, "relaxation volume, Å³": 22.0, "atoms around the guest (x y z from it, Å)": "N -0.80 0.38 -1.66; N -0.76 0.36 1.76; Nb 1.43 1.51 0.10; Nb -0.67 -2.03 0.09; Nb -2.19 1.19 0.06; Nb 2.38 -1.44 0.08; N 2.42 0.26 -1.41; N 0.91 -2.32 -1.41; N 2.43 0.26 1.58; N 0.91 -2.33 1.57; Nb 0.86 1.14 -2.80; Nb -0.62 -1.42 -2.80; Nb 0.86 1.14 2.95; Nb -0.62 -1.43 2.95; N 0.89 2.92 -1.43; N 0.88 2.92 1.60; N -2.14 -2.32 -1.43"}, "path": {"about": "Energies here are r²SCAN's with the quicker settings, over form A, which is the lowest with the final ones. These hops can be repeated without end, and each round advances the guest by 2.88 Å along [0 0 1] on average.", "forms": {"A": {"energy, eV": 0.0, "form": "The guest lies off the sites, 0.89 Å from the nearest. Empty or shared sites: Nb (0.9 Å from the guest), Nb (3.7 Å from the guest). An atom of Nb (2.3 Å from the guest) lies off the sites, 2.01 Å from an atom of N. An atom of Nb (4.7 Å from the guest) lies off the sites, 1.94 Å from an atom of N."}, "B": {"energy, eV": 0.23, "form": "The guest lies off the sites, 1.69 Å from the nearest."}, "C": {"energy, eV": 0.41, "form": "The guest lies off the sites, 1.31 Å from the nearest."}}, "hops": [{"from": "B", "to": "C", "in which": "the guest moves 0.41 Å and an atom of N moves 0.37 Å", "top, eV": 0.44}, {"from": "C", "to": "C", "in which": "the guest moves 2.58 Å", "top, eV": 1.52}, {"from": "C", "to": "B", "in which": "the guest moves 0.41 Å and an atom of N moves 0.37 Å", "top, eV": 0.44}]}, "notes_on_the_results": {"doubts": ["The search stopped with hops still untried that might give a lower path."]}, "run_times": ["r²SCAN relaxation of the perfect supercell, in our DFT code (128 atoms): 78 s on 16 vCPUs (AMD EPYC).", "r²SCAN single points at the full cutoff, on the fine mesh with a search for lower electronic states, and on the coarse mesh, in our DFT code (128 atoms): 542 s on 16 vCPUs (AMD EPYC).", "single points in PBEsol, RPBE, optB86b-vdW, in our DFT code (128 atoms): 111 s on 8 vCPUs (AMD EPYC).", "relaxations of a reference crystal or molecule in each functional, in our DFT code, 8 runs (1 to 2 atoms): 7 to 19 s each on 8 vCPUs (AMD EPYC).", "a search for forms and paths with the learned potential PET-OMat-S 1.0, which only proposes structures (129 atoms): 1,206 s on 8 vCPUs (Intel Xeon).", "a stretch of the search for the lowest path, which is many r²SCAN relaxations and elastic bands, in our DFT code, 8 runs (129 atoms): 2,841 to 8,089 s each on 16 vCPUs (AMD EPYC, Intel Xeon).", "a stretch of the search for the lowest path, which is many r²SCAN relaxations and elastic bands, in our DFT code (129 atoms): 469 s on one H100.", "r²SCAN single points at the full cutoff, on the fine mesh with a search for lower electronic states, and on the coarse mesh, in our DFT code, 3 runs (129 atoms): 28 to 41 s each on one H100.", "single points in PBEsol, RPBE, optB86b-vdW, in our DFT code (129 atoms): 39 s on one H100.", "single points in HSE06, in our DFT code (129 atoms): 116 s on one H100."]}